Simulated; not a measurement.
{"formula": "Rb2PbHfS4", "space_group": "C2/c", "property": "orbital make-up of the electronic states", "method": {"name": "r²SCAN+rVV10, with Löwdin's projections of the states", "program": "our DFT code", "known_error": "In our tests on 61 crystals, our DFT code and VASP agreed within 0.05 eV on a centre and 1 point on a share nine times in ten, but another choice of orbitals often changes a share by 10 to 60% of itself, and typically moves a centre by 0.1 eV, or by 0.3 for an early metal's d and 0.7 for a metal's p."}, "notes": ["Our DFT code projects the states on free atoms' orbitals, made orthogonal by Löwdin's method, and our own script averages over energy, so counts and shares are approximate.", "A shell's centre is the mean energy of the middle 80% of its filled states, over all its element's atoms, and its marks are the means around their 10% and 90% points. Its count includes its share of the bonds, so a formally empty shell has one too.", "Energies are from the valence-band top, and states are counted down to −17 eV. A shell may have gaps between its marks, so its centre is a mean and needn't be a level. Weight in a distant band can pull a mark far out, and the centre too.", "The shares of the highest filled and the lowest empty state are means over any states that are degenerate with them. Those within 0.3 eV can differ, since a flatter band nearby can outweigh that state.", "The rest of the states lies in shells that aren't named, such as most elements' outer s, or in no orbital, as between the atoms. Most metals' empty p shells aren't projected on, so their neighbours' counts and shares take in part of that weight.", "These states are calculated without spin–orbit coupling, which would split Hf 5d, Pb 6p and Rb 4p.", "The remaining notes are on the crystal's structure and ground state.", "The gap in r²SCAN+rVV10 is typically 20 to 30% too narrow, by our tests."], "structure": {"cell": {"a": 15.763, "b": 8.295, "c": 6.852, "beta": 108.71}, "sites": [["Rb", "8f", 0.245, 0.1165, 0.2141], ["Pb", "4e", 0, 0.8749, 0.25], ["Hf", "4e", 0, 0.3743, 0.25], ["S", "8f", 0.0925, 0.3969, 0.9999], ["S", "8f", 0.1028, 0.1637, 0.4614]], "relaxed_in": "r²SCAN+rVV10", "starting_structure": "a guess, made by putting other elements into another crystal's structure, and relaxing or resizing it with learned potentials"}, "values": {"filled_shells": {"Rb 4p": {"electrons_per_atom": 6.0, "centre_eV": -10.84, "lower_mark_eV": -11.5, "upper_mark_eV": -10.6}, "Pb 6s": {"electrons_per_atom": 1.9, "centre_eV": -6.59, "lower_mark_eV": -9.1, "upper_mark_eV": -0.7}, "Pb 6p": {"electrons_per_atom": 1.5, "centre_eV": null, "lower_mark_eV": null, "upper_mark_eV": -1.7}, "Hf 5d": {"electrons_per_atom": 2.5, "centre_eV": null, "lower_mark_eV": null, "upper_mark_eV": -1.2}, "S 3p": {"electrons_per_atom": 4.9, "centre_eV": -2.13, "lower_mark_eV": -3.8, "upper_mark_eV": -0.8}}, "shares_within_0.3_eV_of_the_valence_band_top_percent": {"S 3p": 73, "Pb 6s": 15, "Hf 5d": 8, "Pb 6p": 1, "the rest": 2}, "shares_within_0.3_eV_of_the_conduction_band_bottom_percent": {"Hf 5d": 64, "S 3p": 11, "Pb 6p": 6, "the rest": 18}, "shares_of_the_highest_filled_state_percent": {"S 3p": 73, "Pb 6s": 16, "Hf 5d": 9, "the rest": 2}, "shares_of_the_lowest_empty_state_percent": {"Hf 5d": 58, "S 3p": 11, "Pb 6p": 5, "the rest": 26}}, "ground_state": {"method": "r²SCAN+rVV10", "program": "our DFT code", "energy_above_hull_meV_per_atom": 0, "magnetic_order": "none"}, "notes_on_the_results": {"notes": ["Part of Pb 6p lies far down, among the s bands, which pull its lower mark down to −12.2 eV, and can pull its centre too, which comes out at −4.08 eV, so neither is given as a value.", "Part of Hf 5d lies far down, among the s bands, which pull its lower mark down to −11.5 eV, and can pull its centre too, which comes out at −3.59 eV, so neither is given as a value.", "The highest energy at which Rb 4p holds most of the states is −10.36 eV, and the next band begins 2.85 eV above that."]}, "run_times": {"this_property": ["Our DFT code, r²SCAN+rVV10 single point with density of states (16 atoms, 4×4×4 k-mesh, 576-point k-mesh for the density of states): 94 s on 16 vCPUs (Intel Xeon)."]}}